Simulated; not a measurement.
{"property": "binding of a point defect to a dislocation", "host": "Au", "host_structure": "fcc", "dislocation": "1/2⟨110⟩ 60° dislocation", "burgers_vector": "1/2⟨110⟩, 2.89 Å long", "line": "⟨110⟩", "glide_plane": "{111}", "defect": "P in place of Au", "series": ["Substitutes for Au, and its vacancy, at the 1/2⟨110⟩ 60° dislocation in Au, by defect", "P in place of Au at the dislocations of Au, by dislocation", "Substitutional P at the 1/2⟨110⟩ 60° dislocation in fcc elements, by host"], "definition": "The defect's energy in the perfect crystal less that at its best place found at the core, each over the same cell without it, so that a positive value means attraction. The defect is defined by the atoms added and removed, and may take any shape.", "cell": "A periodic cell of 630 atoms, 8.7 Å long along the line, has two straight dislocations of opposite sign. Each lies 22 Å from the nearest other, and the cell was strained to cancel its mean normal stresses across the line, which leaves shear stresses of up to 0.6 GPa. Like dislocations repeat every 44 Å on a glide plane, which makes a split or spread core narrower than a lone one. One dislocation takes the defect.", "method": "Plane-wave PAW DFT in our DFT code, at 0 K, with no vibrations or spin–orbit coupling. Every run has a cutoff of 330 eV (the middle of its fade, and below the program's default for many elements), with our DFT code's larger frozen core for Au, and Gaussian smearing of 0.25 eV. PBEsol relaxed the structures, at its own lattice. The values in r²SCAN and RPBE are single points on those, scaled to each one's own volume. Each supercell's energy follows our DFT code's search for lower electronic states, magnetic ones included. The reference is a perfect supercell of 243 atoms with the same length along the line. Forces are under 0.02 eV/Å, with the atoms over 12 Å across the line from the defect held, on a 1×1×2 k-mesh that is shifted by a quarter step. Half-shifted meshes of 2×2×7 and 3×3×7 in the two cells, run from the same moments with no new search, change PBEsol's binding by -0.05 eV, which is added to each method's value. They also decide between places within 0.08 eV.", "search": "At the core the learned potential PET-MAD made 41 relaxations, from unlike sites and from random leaps. DFT relaxed 5 structures: the lowest of those and some sites picked for their strain or bonding. The perfect crystal was searched likewise, with 2 in DFT.", "known_errors": "This kind of calculation narrowly missed its check against measurements. r²SCAN gave 9 of 13 bindings within a factor of 1.5 (median error 18%), while H in Al, N in Fe, O in Ta and Ag in Al were 36 to 70% too weak. Differences between like cases had 13 of 16 signs right, but a median error of 53%, where 50% was allowed. That covers only the hosts Al, Fe, Ni, Cu, Ag, Ta and W. In a test with embedded-atom potentials, this cell bound a vacancy 15% more strongly in Al and 26% more strongly in Cu than a cell over twice as wide. In 5 DFT repeats, a line at least half as long again changed the binding by 0.015 eV (3%) on average. In 11 random cases, a search twice as wide and from another seed changed none by over 0.03 eV (3%). On nine bindings in Al, Cu, Mo and W, eight of them in smaller cells, r²SCAN in VASP differed by 0.012 eV (2%) on average, and by at most 0.035 eV (9%). On 27 in Al, Nb and Ta it differed by 0.029 eV (4%) on average, and most for Fe, whose moments differed too: by 0.12 eV (14%) in Ta, and by 0.23 eV in Nb, where our DFT code found no binding. In 58 tests of r²SCAN, PBEsol and RPBE on small cells, these settings gave forces within 0.5% of those at 600 eV with the default cores.", "doubts": ["Some of these results are doubtful; see the notes after them."], "binding_energy_eV": {"PBEsol": 0.27, "r²SCAN": 0.26, "RPBE": 0.2}, "agreement": "All find attraction. They span 0.07 eV, or 29% of their mean size.", "by_place": {"about": "PBEsol's binding at each unlike place that it relaxed, on the relaxations' mesh, plus the finer meshes' change of the best place's binding. So the other rows can be 0.1 eV off.", "columns": ["x from the core's middle (Å)", "y", "the clean site's volume (% over the crystal's)", "nearest atoms", "binding (eV)"], "rows": [[-3.4, 0.1, -1.3, "8 Au at 2.49–3.03 Å", 0.27], [-5.8, 0.1, -1.2, "8 Au at 2.49–3.03 Å", 0.25], [-3.0, 2.4, 4.7, "6 Au at 2.51–2.93 Å", 0.18], [-15.3, 0.5, -0.1, "10 Au at 2.55–3.15 Å", 0.06, "between the dislocations"]]}, "structures_in_PBEsol": {"about": "Of the main states. Atoms are given in Å from the guest, with z along the line, and at the core y normal to {111}. The crystal's nearest neighbours are 2.89 Å apart. A Löwdin charge depends on its basis, and suits only a comparison of the two places.", "clean_core": {"atoms_unlike_the_crystal's_by_common_neighbour_analysis_in_2.89_ang_of_line": {"hcp": 7, "other": 5}}, "at_the_core": {"ang_from_the_core's_middle": 3.4, "side": "the extra half-plane's (compressed)", "clean_site's_Voronoi_volume_percent_over_the_crystal's": -1.3, "nearest_atoms": "8 Au at 2.49–3.03 Å", "ang_off_its_site": 0.4, "host_atoms_that_moved_over_0.3_bonds": 0, "Lowdin_charge_e": -0.59, "moment_added_to_the_cell_muB": 0.0, "atoms": ["P 0.00 0.00 0.00", "Au 0.11 2.00 -1.49", "Au 0.09 2.05 1.43", "Au 2.25 -0.36 1.30", "Au 2.24 -0.36 -1.53", "Au -2.36 -0.36 1.35", "Au -2.32 -0.35 -1.45", "Au -0.05 -0.41 2.82", "Au -0.05 -0.42 -3.00", "Au 0.68 -2.79 1.25", "Au -1.73 -2.80 -0.14", "Au 0.68 -2.82 -1.61", "Au -2.62 2.10 -0.01", "Au 2.87 2.07 -0.08", "Au 3.10 -2.77 -0.22", "Au -1.73 -2.79 2.74"]}, "in_the_perfect_crystal": {"nearest_atoms": "10 Au at 2.56–3.14 Å", "ang_off_its_site": 0.45, "host_atoms_that_moved_over_0.3_bonds": 0, "Lowdin_charge_e": -0.57, "moment_added_to_the_cell_muB": 0.0, "atoms": ["P 0.00 0.00 0.00", "Au -2.10 -0.15 1.46", "Au -2.10 -0.15 -1.46", "Au -0.40 2.19 1.44", "Au -0.40 2.19 -1.45", "Au -1.21 -2.49 0.00", "Au 0.43 -0.17 2.87", "Au 0.44 -0.17 -2.87", "Au 2.09 2.18 -0.01", "Au 1.26 -2.49 1.43", "Au 1.26 -2.49 -1.43", "Au 2.91 -0.16 1.42", "Au 2.91 -0.16 -1.44", "Au -2.94 2.22 0.00", "Au -1.24 -2.52 2.89", "Au -1.24 -2.52 -2.89", "Au 2.09 2.19 2.88", "Au 2.09 2.19 -2.90"]}}, "notes_on_the_results": {"doubts": ["The other methods borrow the main one's correction for the k-mesh. For this guest their difference from it changes between perfect supercells, so their bindings may be a tenth or more off."]}, "run_times": ["PBEsol relaxation of the host alone in the dipole's cell, with a search for lower electronic states, in our DFT code (630 atoms): 240 s on one H200.", "a search of a defect's sites and shapes, with the learned potential PET-MAD, 2 runs (243 to 630 atoms): 116 to 255 s each on 16 vCPUs (AMD EPYC).", "PBEsol relaxation of the defect in the dipole's cell, with a search for lower electronic states, in our DFT code, 5 runs (630 atoms): 157 to 162 s each on one H100.", "PBEsol single point of the host alone in the dipole's cell, on a finer mesh, in our DFT code (630 atoms): 78 s on one H200.", "PBEsol single point of the defect in the dipole's cell, on a finer mesh, in our DFT code, 2 runs (630 atoms): 154 to 158 s each on one H100.", "r²SCAN single point of the defect in the dipole's cell, with a search for lower electronic states, in our DFT code (630 atoms): 218 s on one H100.", "r²SCAN single point of the host alone in the dipole's cell, with a search for lower electronic states, in our DFT code (630 atoms): 214 s on one H100.", "RPBE single point of the defect in the dipole's cell, with a search for lower electronic states, in our DFT code (630 atoms): 133 s on one H100.", "RPBE single point of the host alone in the dipole's cell, with a search for lower electronic states, in our DFT code (630 atoms): 135 s on one H100.", "PBEsol relaxation of the host alone in the perfect supercell, with a search for lower electronic states, in our DFT code (243 atoms): 644 s on 16 vCPUs (AMD EPYC).", "PBEsol relaxation of the defect in the perfect supercell, with a search for lower electronic states, in our DFT code, 2 runs (243 atoms): 27 to 28 s each on one H100.", "PBEsol single point of the host alone in the perfect supercell, on a finer mesh, in our DFT code (243 atoms): 26 s on one H100.", "PBEsol single point of the defect in the perfect supercell, on a finer mesh, in our DFT code (243 atoms): 25 s on one H100.", "r²SCAN single point of the defect in the perfect supercell, with a search for lower electronic states, in our DFT code (243 atoms): 33 s on one H100.", "r²SCAN single point of the host alone in the perfect supercell, with a search for lower electronic states, in our DFT code (243 atoms): 846 s on 16 vCPUs (AMD EPYC).", "RPBE single point of the defect in the perfect supercell, with a search for lower electronic states, in our DFT code (243 atoms): 21 s on one H100.", "RPBE single point of the host alone in the perfect supercell, with a search for lower electronic states, in our DFT code (243 atoms): 603 s on 16 vCPUs (AMD EPYC)."]}